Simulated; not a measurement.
{"material": "Pm-3m Ni₃Si(111) on R-3m YOF(0001)", "family": "metals on semiconductors and insulators", "design": {"substrate": "YOF", "film": "Ni3Si", "fit": 1}, "method": "One abrupt interface between two stoichiometric slabs in vacuum, at 0 K, with the film strained to the substrate. Indices are on the axes of each space group's standard setting. Each crystal was relaxed beforehand in r²SCAN+rVV10 in VASP. The learned potential PET-MAD ranked its faces and endings, and with D3 chose the arrangement, and but for magnetic metals and some other magnets set the film's thinning and inner displacements and each slab's far face, which DFT holds as they are. r²SCAN+rVV10 in our DFT code (PAW, 480 eV, dipole correction) relaxed up to 6 Å on each side of the interface, and the same atoms of each slab alone, for up to three pairs of endings. The values are those of the pair with the highest work of separation less the cost of its two cuts, which is the potential's less what the bare slabs gain in DFT. Band edges are those of the unstrained bulk crystals in HSE06, plus any spin–orbit shift from r²SCAN in VASP, lined up by the atoms' potentials in each slab's middle, and followed to the interface along any field there.", "check_against_measurements": {"summary": "The barriers were compared with published measurements on 249 pairs, whatever face was measured and with a pair's two barriers related by its measured gap, and were 0.45 eV off for electrons and 0.53 for holes (root mean square), with the largest misses on wide gaps. Their differences between two substrates under one metal beat predicting none, though for electrons only narrowly without the gaps of over 5 eV, but those between two metals on one substrate didn't: they were 0.44 eV off against 0.38, though 70% of those measured at 0.2 eV or more had the right sign. The works were compared with those of 62 pairs, mostly from liquid drops on ceramics or glass and then raised by 28% (the median by which the solid metals' calculated surface energies exceed their liquids' measured surface tensions), and were 0.76 J/m² too high on average, most of all on nitrides, SiC and diamond, and their differences were worse than predicting none (1.04 against 0.54 J/m²). The dipole is unchecked. Where two metals' barriers were calculated to differ by 0.65 eV or more, the measured difference was typically a third of that, so a ranking of metals is the calculation's, and may not hold in real contacts. The 25 electron barriers that were calculated at 0.6 eV or less, with 1.5 eV or more for holes, were 0.5 eV too low on average. About a fifth of the library was added after this comparison: most of its magnets, ordered alloys and semimetals, every crystal of over 24 atoms, and those with Pr, Nd or a noble gas. Eleven electron barriers with those metals, seven of them Cr's, were then 0.77 eV off, or 0.43 without Cr on BN, which was 2.2 eV too low. Three more were stopped unfinished.", "properties": {"electron barrier": {"bar": "missed, with an error in a change of substrate of 0.63 eV, against a bar of 0.40 and 1.31 for predicting no change", "least_change_taken_as_resolved": "0.65 eV"}, "hole barrier": {"bar": "missed, with an error in a change of substrate of 0.80 eV, against a bar of 0.40 and 1.71 for predicting no change", "least_change_taken_as_resolved": "0.8 eV"}}, "failed": {"a barrier's change between two metals on one substrate": "an error of 0.44 eV, against a bar of 0.40 and 0.38 for predicting no change", "work of separation": "an error in a change of 1.04 J/m², against a bar of 0.45 and 0.54 for predicting no change"}}, "known_limit": "Against measurements of liquid metals on crystals with a gap, this method's works of separation did worse than predicting no change. They are those of ideal, clean faces, and can be many times the measured ones, above all on diamond, SiC and nitrides. Our DFT code often warns that a k-mesh, which is shifted off Γ, lacks the crystal's symmetry. For 107 bulk crystals with that warning, the HSE06 gaps were within 0.1 eV of VASP's. Its effect on the slabs is untested.", "warnings": ["Nothing tests whether the two crystals would react, or whether this interface could be grown. Other faces, endings or oxygen contents can give very different values."], "substrate": {"formula": "YOF", "space_group": "R-3m", "lattice_lengths_A": [3.786, 3.786, 18.832], "face": "(0001)", "cells_in_the_ending": 1, "outer_planes_before_relaxing": "F, Y at 1.0 Å, O at 1.6 Å", "hse06_gap_eV": 6.66, "r2scan_rvv10_gap_without_spin_orbit_coupling_eV": 5.47, "spin_orbit_coupling_included": true, "bare_ionisation_energy_eV": 7.53, "bare_electron_affinity_eV": 0.87}, "film": {"formula": "Ni3Si", "space_group": "Pm-3m", "lattice_lengths_A": [3.458, 3.458, 3.458], "face": "(111)", "cells_in_the_ending": 1, "outer_planes_before_relaxing": "Ni₃Si, Ni₃Si at 2.0 Å", "note": "The lattice lengths are the unstrained crystal's, and the bare levels the strained film's.", "bare_work_function_eV": 5.06}, "fit": "4 cells of Ni₃Si(111) on 7 of YOF(0001), with [1-10] along [41-50], in 86.9 Å² and 222 atoms; the film is strained by +2.4% and +2.4% in the plane and −1.4% along its normal", "values": {"electron_barrier_eV": 3.27, "hole_barrier_eV": 3.39, "work_of_separation_J_per_m2": 0.47, "shortest_distance_across_A": 2.27, "interface_dipole_eV": 0.92}, "standard_errors": {}, "definitions": {"electron_barrier_eV": "The substrate's conduction edge less the Fermi level.", "hole_barrier_eV": "The Fermi level less the substrate's valence edge.", "work_of_separation_J_per_m2": "The energy to part the interface into two relaxed slabs, with the film still strained.", "shortest_distance_across_A": "The shortest distance between an atom of the substrate and one of the film.", "interface_dipole_eV": "How far joining raises the film's levels against the substrate's, from where a common vacuum level puts them."}, "search": ["the learned potential PET-MAD, with D3's dispersion, relaxed 32 placings, and has a work of separation of 0.70 J/m² for this one", "YOF ends, before relaxing and in one cell of its face, in F, Y at 1.0 Å, O at 1.6 Å", "Ni₃Si ends, before relaxing and in one cell of its face, in Ni₃Si, Ni₃Si at 2.0 Å"], "other_endings": [], "bonding": "shortest distance across 2.27 Å (Ni–F, the film's atom first); contacts within 1.17 times their covalent radii and 0.7 Å of both atoms' shortest: Ni–Y 3.5 per nm² at 3.50–3.51 Å", "structure": {"cell_A": [[-1.893, 9.836, 0.0], [-7.572, -6.558, 0.0], [0.0, 0.0, 43.2]], "symbols": "F Y O O Y F F Y O O Y F F Y O O Y F F Y O O Y F F Y O O Y F F Y O O Y F F Y O O Y F F Y O O Y F F Y O O Y F F Y O O Y F F Y O O Y F F Y O O Y F F Y O O Y F F Y O O Y F F Y O O Y F F Y O O Y F F Y O O Y F F Y O O Y F F Y O O Y F F Y O O Y F F Y O O Y F Ni Ni Ni Si Ni Ni Ni Si Ni Ni Ni Si Ni Ni Ni Si Ni Ni Ni Si Ni Ni Ni Si Ni Ni Ni Si Ni Ni Ni Si Ni Ni Ni Si Ni Ni Ni Si Ni Ni Ni Si Ni Ni Ni Si Ni Ni Ni Si Ni Ni Ni Si Ni Ni Ni Si Ni Ni Ni Si Ni Ni Ni Si Ni Ni Ni Si Ni Ni Ni Si Ni Ni Ni Si Ni Ni Ni Si Ni Ni Ni Si Ni Ni Ni Si Ni Ni Ni Si", "substrate_atoms": 126, "positions_from_the_learned_potential_A": [[-3.78, -2.18, 6.87], [-5.68, -1.09, 7.94], [-5.68, -3.28, 8.51], [-5.68, -1.09, 10.19], [-7.57, 0.0, 10.76], [-3.79, -2.19, 11.81], [-3.79, -0.0, 13.17], [-3.79, -2.19, 14.22], [-5.68, -1.09, 14.77], [-3.79, -2.19, 16.49], [-5.68, -1.09, 17.05], [-5.68, -3.28, 18.09], [-5.68, -1.09, 19.49], [-7.58, 0.01, 20.51], [-3.77, -2.19, 21.08], [-3.79, 0.0, 22.75], [-3.78, -2.17, 23.32], [-5.67, -1.01, 24.36], [-5.68, 1.1, 6.87], [-7.57, 2.19, 7.94], [-7.57, 0.0, 8.51], [-7.57, 2.19, 10.19], [-0.0, 0.0, 10.76], [-5.68, 1.09, 11.81], [-5.68, 3.28, 13.17], [-5.68, 1.09, 14.22], [-7.57, 2.19, 14.77], [-5.68, 1.09, 16.49], [-7.57, 2.19, 17.05], [-7.57, 0.0, 18.09], [-7.58, 2.18, 19.5], [-0.01, 0.01, 20.5], [-5.69, 1.08, 21.08], [-5.67, 3.26, 22.78], [-5.68, 1.09, 23.31], [-7.65, 2.26, 24.39], [-1.89, 1.1, 6.87], [-3.79, 2.19, 7.94], [-3.78, 0.0, 8.51], [-3.79, 2.19, 10.19], [-5.68, 3.28, 10.76], [-1.89, 1.09, 11.81], [-1.89, 3.28, 13.17], [-1.89, 1.09, 14.22], [-3.79, 2.19, 14.77], [-1.89, 1.09, 16.49], [-3.79, 2.19, 17.05], [-3.79, 0.0, 18.09], [-3.79, 2.19, 19.49], [-5.68, 3.27, 20.5], [-1.9, 1.11, 21.07], [-1.87, 3.28, 22.81], [-1.9, 1.09, 23.31], [-3.73, 2.12, 24.38], [-3.78, 4.38, 6.87], [-5.68, 5.46, 7.94], [-5.68, 3.28, 8.51], [-5.68, 5.47, 10.19], [-5.68, -3.28, 10.76], [-3.79, 4.37, 11.81], [-3.79, 6.56, 13.17], [-3.79, 4.37, 14.22], [-5.68, 5.46, 14.77], [-3.79, 4.37, 16.49], [-5.68, 5.46, 17.05], [-5.68, 3.28, 18.09], [-5.67, 5.46, 19.49], [-5.67, -3.27, 20.5], [-3.78, 4.36, 21.1], [-3.8, 6.53, 22.81], [-3.8, 4.35, 23.34], [-5.72, 5.36, 24.42], [-7.57, 4.38, 6.87], [-7.57, -4.37, 7.94], [-9.46, 3.28, 8.51], [-7.57, -4.37, 10.19], [-1.89, 3.28, 10.76], [-7.57, 4.37, 11.81], [-5.68, -3.28, 13.17], [-7.57, 4.37, 14.22], [-7.57, -4.37, 14.77], [-7.57, 4.37, 16.49], [-7.57, -4.37, 17.05], [-9.47, 3.28, 18.09], [-7.57, -4.36, 19.5], [-1.89, 3.28, 20.51], [-7.57, 4.37, 21.08], [-5.66, -3.26, 22.78], [-7.57, 4.37, 23.3], [-7.46, -4.34, 24.41], [-7.57, -2.18, 6.87], [-1.89, 5.46, 7.94], [-1.89, 3.28, 8.51], [-1.89, 5.47, 10.19], [-3.79, 6.56, 10.76], [-7.57, -2.19, 11.81], [-7.57, -0.0, 13.17], [-7.57, -2.19, 14.22], [-1.89, 5.46, 14.77], [-7.57, -2.19, 16.49], [-1.89, 5.46, 17.05], [-1.89, 3.28, 18.09], [-1.89, 5.47, 19.5], [-3.79, 6.55, 20.51], [-7.57, -2.18, 21.1], [-7.59, 0.02, 22.8], [-7.55, -2.18, 23.34], [-1.9, 5.48, 24.41], [-1.89, 7.65, 6.87], [-1.89, -1.09, 7.94], [-3.78, 6.56, 8.51], [-1.89, -1.09, 10.19], [-3.79, 0.0, 10.76], [-1.89, 7.65, 11.81], [-1.89, 9.84, 13.17], [-1.89, 7.65, 14.22], [-1.89, -1.09, 14.77], [-1.89, 7.65, 16.49], [-1.89, -1.09, 17.05], [-3.79, 6.56, 18.09], [-1.89, -1.09, 19.49], [-3.79, 0.0, 20.49], [-1.91, 7.65, 21.1], [-0.02, 0.02, 22.77], [-1.91, 7.68, 23.34], [-1.95, -1.11, 24.35], [-1.92, 9.34, 36.32], [-1.46, 6.92, 36.32], [-7.17, 1.97, 36.33], [-6.68, -0.48, 36.31], [-5.73, -1.58, 34.38], [-6.2, 0.89, 34.38], [-8.1, -0.75, 34.38], [-8.56, 1.7, 34.41], [-7.62, 0.61, 32.43], [-7.15, -1.85, 32.43], [-2.41, 7.98, 32.44], [-1.94, 5.53, 32.42], [-1.94, 9.36, 30.47], [-1.47, 6.9, 30.47], [-7.16, 1.99, 30.45], [-6.68, -0.48, 30.5], [-5.71, -1.54, 28.56], [-6.2, 0.88, 28.51], [-8.09, -0.76, 28.55], [-8.56, 1.7, 28.5], [-7.68, 0.56, 26.6], [-7.15, -1.89, 26.65], [-2.39, 7.98, 26.64], [-1.94, 5.52, 26.49], [-0.97, 4.42, 36.32], [-0.51, 2.0, 36.32], [-6.22, -2.95, 36.33], [-7.62, 4.44, 36.31], [-6.68, 3.34, 34.38], [-5.25, -4.03, 34.38], [-7.16, -5.67, 34.38], [-7.62, -3.21, 34.41], [-6.68, -4.31, 32.43], [-8.1, 3.07, 32.43], [-1.47, 3.07, 32.44], [-0.99, 0.61, 32.42], [-0.99, 4.44, 30.49], [-0.52, 1.98, 30.45], [-6.2, -2.95, 30.47], [-7.62, 4.44, 30.48], [-6.65, 3.39, 28.48], [-5.3, -4.03, 28.47], [-7.13, -5.71, 28.48], [-7.62, -3.23, 28.5], [-6.73, -4.33, 26.47], [-8.06, 3.0, 26.5], [-1.46, 3.12, 26.62], [-1.01, 0.58, 26.69], [-5.71, 6.06, 36.32], [-5.25, 3.64, 36.32], [-3.38, 5.25, 36.33], [-2.89, 2.8, 36.31], [-1.94, 1.7, 34.38], [-2.41, 4.16, 34.38], [-4.32, 2.52, 34.38], [-4.78, 4.98, 34.41], [-3.84, 3.89, 32.43], [-3.37, 1.43, 32.43], [-6.2, 4.7, 32.44], [-5.73, 2.25, 32.42], [-5.75, 6.06, 30.45], [-5.26, 3.61, 30.47], [-3.37, 5.25, 30.48], [-2.88, 2.8, 30.5], [-1.97, 1.68, 28.51], [-2.4, 4.15, 28.56], [-4.28, 2.51, 28.55], [-4.79, 5.0, 28.51], [-3.83, 3.95, 26.66], [-3.37, 1.48, 26.49], [-6.16, 4.73, 26.48], [-5.69, 2.26, 26.69], [-4.76, 1.14, 36.32], [-4.3, -1.28, 36.32], [-2.43, 0.33, 36.33], [-3.84, 7.72, 36.31], [-2.89, 6.62, 34.38], [-1.47, -0.75, 34.38], [-3.37, -2.39, 34.38], [-3.83, 0.06, 34.41], [-2.89, -1.03, 32.43], [-4.31, 6.34, 32.43], [-5.25, -0.21, 32.44], [-4.78, -2.67, 32.42], [-4.79, 1.14, 30.48], [-4.29, -1.31, 30.48], [-2.43, 0.35, 30.48], [-3.83, 7.7, 30.5], [-2.89, 6.6, 28.54], [-1.49, -0.78, 28.56], [-3.35, -2.38, 28.53], [-3.84, 0.08, 28.41], [-2.87, -1.01, 26.54], [-4.29, 6.34, 26.61], [-5.27, -0.21, 26.52], [-4.78, -2.63, 26.69]], "relaxed_positions_A": [[-3.78, -2.18, 6.87], [-5.68, -1.09, 7.94], [-5.68, -3.28, 8.51], [-5.68, -1.09, 10.19], [-7.57, 0.0, 10.76], [-3.79, -2.19, 11.81], [-3.79, 0.0, 13.17], [-3.79, -2.19, 14.22], [-5.68, -1.09, 14.77], [-3.79, -2.19, 16.49], [-5.68, -1.09, 17.05], [-5.68, -3.28, 18.09], [-5.68, -1.09, 19.44], [-7.58, 0.01, 20.5], [-3.79, -2.18, 21.04], [-3.79, 0.0, 22.72], [-3.79, -2.17, 23.3], [-5.69, -1.04, 24.28], [-5.68, 1.1, 6.87], [-7.57, 2.19, 7.94], [-7.57, 0.0, 8.51], [-7.57, 2.19, 10.19], [-0.0, 0.0, 10.76], [-5.68, 1.09, 11.81], [-5.68, 3.28, 13.17], [-5.68, 1.09, 14.22], [-7.57, 2.19, 14.77], [-5.68, 1.09, 16.49], [-7.57, 2.19, 17.05], [-7.57, 0.0, 18.09], [-7.58, 2.18, 19.45], [-0.0, 0.0, 20.49], [-5.68, 1.1, 21.04], [-5.68, 3.27, 22.75], [-5.67, 1.09, 23.29], [-7.63, 2.23, 24.36], [-1.89, 1.1, 6.87], [-3.79, 2.19, 7.94], [-3.78, 0.0, 8.51], [-3.79, 2.19, 10.19], [-5.68, 3.28, 10.76], [-1.89, 1.09, 11.81], [-1.89, 3.28, 13.17], [-1.89, 1.09, 14.22], [-3.79, 2.19, 14.77], [-1.89, 1.09, 16.49], [-3.79, 2.19, 17.05], [-3.79, 0.0, 18.09], [-3.78, 2.19, 19.44], [-5.67, 3.28, 20.49], [-1.89, 1.09, 21.04], [-1.86, 3.25, 22.75], [-1.9, 1.08, 23.3], [-3.74, 2.15, 24.31], [-3.78, 4.38, 6.87], [-5.68, 5.46, 7.94], [-5.68, 3.28, 8.51], [-5.68, 5.47, 10.19], [-5.68, -3.28, 10.76], [-3.79, 4.37, 11.81], [-3.79, 6.56, 13.17], [-3.79, 4.37, 14.22], [-5.68, 5.46, 14.77], [-3.79, 4.37, 16.49], [-5.68, 5.46, 17.05], [-5.68, 3.28, 18.09], [-5.67, 5.46, 19.45], [-5.68, -3.28, 20.49], [-3.77, 4.36, 21.07], [-3.83, 6.53, 22.75], [-3.77, 4.35, 23.32], [-5.71, 5.36, 24.43], [-7.57, 4.38, 6.87], [-7.57, -4.37, 7.94], [-9.46, 3.28, 8.51], [-7.57, -4.37, 10.19], [-1.89, 3.28, 10.76], [-7.57, 4.37, 11.81], [-5.68, -3.28, 13.17], [-7.57, 4.37, 14.22], [-7.57, -4.37, 14.77], [-7.57, 4.37, 16.49], [-7.57, -4.37, 17.05], [-9.47, 3.28, 18.09], [-7.57, -4.37, 19.45], [-1.88, 3.27, 20.5], [-7.57, 4.37, 21.05], [-5.66, -3.28, 22.74], [-7.57, 4.37, 23.31], [-7.46, -4.33, 24.43], [-7.57, -2.18, 6.87], [-1.89, 5.46, 7.94], [-1.89, 3.28, 8.51], [-1.89, 5.47, 10.19], [-3.79, 6.56, 10.76], [-7.57, -2.19, 11.81], [-7.57, 0.0, 13.17], [-7.57, -2.19, 14.22], [-1.89, 5.46, 14.77], [-7.57, -2.19, 16.49], [-1.89, 5.46, 17.05], [-1.89, 3.28, 18.09], [-1.89, 5.46, 19.45], [-3.79, 6.55, 20.5], [-7.56, -2.18, 21.06], [-7.57, 0.04, 22.74], [-7.56, -2.17, 23.31], [-1.89, 5.46, 24.19], [-1.89, 7.65, 6.87], [-1.89, -1.09, 7.94], [-3.78, 6.56, 8.51], [-1.89, -1.09, 10.19], [-3.79, 0.0, 10.76], [-1.89, 7.65, 11.81], [-1.89, 9.84, 13.17], [-1.89, 7.65, 14.22], [-1.89, -1.09, 14.77], [-1.89, 7.65, 16.49], [-1.89, -1.09, 17.05], [-3.79, 6.56, 18.09], [-1.89, -1.1, 19.44], [-3.79, -0.0, 20.48], [-1.91, 7.65, 21.07], [-0.01, 0.02, 22.75], [-1.91, 7.65, 23.31], [-1.93, -1.12, 24.28], [-1.92, 9.35, 36.47], [-1.46, 6.93, 36.47], [-7.17, 1.98, 36.47], [-6.68, -0.47, 36.45], [-5.73, -1.57, 34.53], [-6.2, 0.9, 34.52], [-8.1, -0.74, 34.52], [-8.56, 1.71, 34.56], [-7.62, 0.62, 32.58], [-7.15, -1.84, 32.58], [-2.42, 7.99, 32.58], [-1.94, 5.54, 32.57], [-1.94, 9.37, 30.61], [-1.47, 6.91, 30.62], [-7.16, 2.01, 30.58], [-6.68, -0.47, 30.65], [-5.72, -1.51, 28.69], [-6.22, 0.91, 28.64], [-8.09, -0.74, 28.69], [-8.57, 1.71, 28.65], [-7.67, 0.55, 26.72], [-7.15, -1.9, 26.79], [-2.39, 7.99, 26.77], [-1.94, 5.53, 26.77], [-0.98, 4.43, 36.47], [-0.52, 2.01, 36.47], [-6.22, -2.94, 36.47], [-7.62, 4.45, 36.45], [-6.68, 3.35, 34.53], [-5.26, -4.02, 34.52], [-7.16, -5.66, 34.52], [-7.62, -3.2, 34.56], [-6.68, -4.3, 32.58], [-8.1, 3.08, 32.58], [-1.47, 3.08, 32.58], [-1.0, 0.62, 32.57], [-0.99, 4.44, 30.63], [-0.51, 1.98, 30.58], [-6.2, -2.94, 30.6], [-7.63, 4.44, 30.63], [-6.64, 3.41, 28.6], [-5.32, -4.01, 28.58], [-7.13, -5.71, 28.6], [-7.63, -3.22, 28.65], [-6.76, -4.36, 26.59], [-8.04, 3.0, 26.64], [-1.49, 3.13, 26.73], [-1.03, 0.55, 26.8], [-5.71, 6.07, 36.47], [-5.25, 3.65, 36.47], [-3.38, 5.26, 36.47], [-2.89, 2.81, 36.45], [-1.95, 1.71, 34.53], [-2.42, 4.18, 34.52], [-4.32, 2.54, 34.52], [-4.78, 4.99, 34.56], [-3.84, 3.9, 32.58], [-3.37, 1.44, 32.58], [-6.2, 4.72, 32.58], [-5.73, 2.26, 32.57], [-5.76, 6.05, 30.58], [-5.26, 3.61, 30.6], [-3.38, 5.26, 30.62], [-2.89, 2.8, 30.65], [-1.94, 1.7, 28.63], [-2.41, 4.15, 28.7], [-4.27, 2.49, 28.68], [-4.79, 5.0, 28.65], [-3.86, 3.93, 26.79], [-3.35, 1.44, 26.65], [-6.19, 4.77, 26.6], [-5.67, 2.26, 26.8], [-4.76, 1.15, 36.47], [-4.3, -1.27, 36.47], [-2.44, 0.34, 36.47], [-3.84, 7.73, 36.45], [-2.89, 6.63, 34.53], [-1.47, -0.74, 34.52], [-3.37, -2.38, 34.52], [-3.83, 0.08, 34.56], [-2.89, -1.02, 32.58], [-4.31, 6.36, 32.58], [-5.26, -0.2, 32.58], [-4.78, -2.66, 32.57], [-4.81, 1.14, 30.61], [-4.29, -1.3, 30.62], [-2.43, 0.37, 30.62], [-3.84, 7.72, 30.65], [-2.91, 6.62, 28.69], [-1.51, -0.77, 28.7], [-3.36, -2.4, 28.65], [-3.84, 0.08, 28.59], [-2.91, -1.04, 26.68], [-4.27, 6.34, 26.74], [-5.27, -0.18, 26.67], [-4.81, -2.6, 26.8]], "largest_force_eV_per_A": 0.046}, "run_times": ["structure search with the learned potential PET-MAD and D3 (222 atoms): 372 s on 16 vCPUs (AMD EPYC).", "r²SCAN+rVV10 potentials and edges of a bulk crystal in our DFT code (6 atoms): 11 s on 16 vCPUs (AMD EPYC).", "HSE06 band edges of a bulk crystal in our DFT code (6 atoms): 9 s on 16 vCPUs (AMD EPYC).", "r²SCAN+rVV10 relaxation of a slab in our DFT code, 3 runs (96 to 222 atoms): 185 to 1,023 s each on 16 vCPUs (Intel Xeon).", "r²SCAN+rVV10 single point of a slab in our DFT code (222 atoms): 485 s on 60 vCPUs (AMD EPYC).", "r²SCAN+rVV10 single point of a slab in our DFT code, 2 runs (96 to 126 atoms): 78 to 154 s each on 16 vCPUs (AMD EPYC, Intel Xeon)."]}